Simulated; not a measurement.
{"formula": "Ti8AgZn3", "space_group": "P4/mmm", "property": "Bader charges", "method": {"name": "r²SCAN, with Bader's analysis of the density", "program": "our DFT code", "known_error": "In our tests on over 100 crystals, our DFT code's and VASP's mean charges of an element differed by 0.01 e in the median, and by about 0.3 e at most, in perchlorates, where our DFT code's match a calculation with all the electrons."}, "notes": ["A Bader charge is not an oxidation state: in a salt it's usually smaller, and in an alloy it also counts how the atoms share the space.", "Our own script averages the atoms' charges, and gives any maximum of the density on a bond between two like atoms of a non-metal or metalloid to those atoms.", "Electrons between the atoms, as in an electride, count as an atom's unless the density has a maximum there."], "caution": "Some of these results are doubtful; see the notes after them.", "structure": {"cell": {"a": 3, "c": 21.769}, "sites": [["Ti", "2g", 0, 0, 0.1749], ["Ti", "2g", 0, 0, 0.3348], ["Ti", "2h", 0.5, 0.5, 0.0908], ["Ti", "2h", 0.5, 0.5, 0.4196], ["Ag", "1a", 0, 0, 0], ["Zn", "1b", 0, 0, 0.5], ["Zn", "2h", 0.5, 0.5, 0.255]], "relaxed_in": "r²SCAN", "starting_structure": "a guess, made by putting other elements into another crystal's structure, and relaxing or resizing it with learned potentials"}, "values": {"mean_charges_e": {"Ti": null, "Ag": -1.06, "Zn": -1.13}, "mean_basin_volumes_Å3": {"Ti": 13.7, "Ag": 22.3, "Zn": 19.4}, "electrons_outside_the_atoms_per_formula_unit": null}, "ground_state": {"method": "r²SCAN", "program": "our DFT code", "energy_above_hull_meV_per_atom": 1, "magnetic_order": "none"}, "notes_on_the_results": {"notes": ["The density has maxima away from the nuclei, whose 1.20 electrons per formula unit belong to no atom.", "Some are so faint that a small change of the density could remove them. Ti has +0.71 e with them and about +0.56 without, so its charge is not settled.", "The basins leave out 3% of the cell, where the density is under 0.001 electrons per bohr³ or belongs to no atom."]}, "run_times": {"this_property": ["Our DFT code, r²SCAN single point with Bader charges (12 atoms, 576 k-points): 62 s on 4 vCPUs (AMD EPYC)."]}}